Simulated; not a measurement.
{"formula": "TlHfPS5", "space_group": "P-1", "property": "orbital make-up of the electronic states", "method": {"name": "r²SCAN+rVV10, with Löwdin's projections of the states", "program": "our DFT code", "known_error": "In our tests on 61 crystals, our DFT code and VASP agreed within 0.05 eV on a centre and 1 point on a share nine times in ten, but another choice of orbitals often changes a share by 10 to 60% of itself, and typically moves a centre by 0.1 eV, or by 0.3 for an early metal's d and 0.7 for a metal's p."}, "notes": ["Our DFT code projects the states on free atoms' orbitals, made orthogonal by Löwdin's method, and our own script averages over energy, so counts and shares are approximate.", "A shell's centre is the mean energy of the middle 80% of its filled states, over all its element's atoms, and its marks are the means around their 10% and 90% points. Its count includes its share of the bonds, so a formally empty shell has one too.", "Energies are from the valence-band top, and states are counted down to −17 eV. A shell may have gaps between its marks, so its centre is a mean and needn't be a level. Weight in a distant band can pull a mark far out, and the centre too.", "The shares of the highest filled and the lowest empty state are means over any states that are degenerate with them. Those within 0.3 eV can differ, since a flatter band nearby can outweigh that state.", "The rest of the states lies in shells that aren't named, such as most elements' outer s, or in no orbital, as between the atoms. Most metals' empty p shells aren't projected on, so their neighbours' counts and shares take in part of that weight.", "These states are calculated without spin–orbit coupling, which would split Hf 5d and Tl 6p.", "The remaining notes are on the crystal's structure and ground state.", "The gap in r²SCAN+rVV10 is typically 20 to 30% too narrow, by our tests."], "values": {"filled_shells": {"Tl 6s": {"electrons_per_atom": 2.0, "centre_eV": -3.63, "lower_mark_eV": -5.2, "upper_mark_eV": -0.7}, "Tl 6p": {"electrons_per_atom": 0.8, "centre_eV": null, "lower_mark_eV": null, "upper_mark_eV": -0.8}, "Hf 5d": {"electrons_per_atom": 2.6, "centre_eV": null, "lower_mark_eV": null, "upper_mark_eV": -1.1}, "P 3p": {"electrons_per_atom": 2.8, "centre_eV": null, "lower_mark_eV": null, "upper_mark_eV": -3.9}, "S 3p": {"electrons_per_atom": 4.5, "centre_eV": -2.22, "lower_mark_eV": -5.3, "upper_mark_eV": -0.4}}, "shares_within_0.3_eV_of_the_valence_band_top_percent": {"S 3p": 88, "Tl 6s": 7, "Hf 5d": 2, "Tl 6p": 1, "the rest": 2}, "shares_within_0.3_eV_of_the_conduction_band_bottom_percent": {"Hf 5d": 69, "S 3p": 17, "Tl 6p": 3, "P 3p": 1, "the rest": 10}, "shares_of_the_highest_filled_state_percent": {"S 3p": 84, "Tl 6s": 11, "Hf 5d": 1, "Tl 6p": 1, "P 3p": 1, "the rest": 2}, "shares_of_the_lowest_empty_state_percent": {"Hf 5d": 71, "S 3p": 13, "Tl 6p": 4, "P 3p": 2, "the rest": 10}}, "structure": {"cell": {"a": 6.23, "b": 7.336, "c": 9.195, "alpha": 106.44, "beta": 97.68, "gamma": 91.37}, "sites": [["Tl", "2i", 0.2262, 0.1876, 0.4486], ["Hf", "2i", 0.005, 0.7727, 0.0025], ["P", "2i", 0.2258, 0.5997, 0.2764], ["S", "2i", 0.1038, 0.4387, 0.8194], ["S", "2i", 0.176, 0.9556, 0.8631], ["S", "2i", 0.2668, 0.6739, 0.5027], ["S", "2i", 0.3556, 0.799, 0.1883], ["S", "2i", 0.3501, 0.3436, 0.1773]], "relaxed_in": "r²SCAN+rVV10", "starting_structure": "a guess, made by putting other elements into another crystal's structure, and relaxing or resizing it with learned potentials"}, "ground_state": {"method": "r²SCAN+rVV10", "program": "our DFT code", "energy_above_hull_meV_per_atom": 0, "magnetic_order": "none"}, "notes_on_the_results": {"notes": ["Part of Tl 6p lies far down, among the s bands, which pull its lower mark down to −13.3 eV, and can pull its centre too, which comes out at −3.65 eV, so neither is given as a value.", "Part of Hf 5d lies far down, among the s bands, which pull its lower mark down to −11.2 eV, and can pull its centre too, which comes out at −3.35 eV, so neither is given as a value.", "Part of P 3p lies far down, among the s bands, which pull its lower mark down to −12.9 eV, and can pull its centre too, which comes out at −7.60 eV, so neither is given as a value."]}, "run_times": {"this_property": ["Our DFT code, r²SCAN+rVV10 single point with density of states (16 atoms, 48 k-points, 504-point k-mesh for the density of states): 94 s on 16 vCPUs (Intel Xeon)."]}}